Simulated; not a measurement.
{"formula": "TiNi12", "space_group": "I4/mmm", "property": "orbital make-up of the electronic states", "method": {"name": "r²SCAN, with Löwdin's projections of the states", "program": "our DFT code", "known_error": "In our tests on 61 crystals, our DFT code and VASP agreed within 0.05 eV on a centre and 1 point on a share nine times in ten, but another choice of orbitals often changes a share by 10 to 60% of itself, and typically moves a centre by 0.1 eV, or by 0.3 for an early metal's d and 0.7 for a metal's p."}, "notes": ["Our DFT code projects the states on free atoms' orbitals, made orthogonal by Löwdin's method, and our own script averages over energy, so counts and shares are approximate.", "A shell's centre is the mean energy of the middle 80% of its filled states, over all its element's atoms, and its marks are the means around their 10% and 90% points. Its count includes its share of the bonds, so a formally empty shell has one too.", "Energies are from the Fermi level, and states are counted down to −12 eV, or −17 for Ti 3d. A shell may have gaps between its marks, so its centre is a mean and needn't be a level. Weight in a distant band can pull a mark far out, and the centre too.", "Densities of states are of both spins, and are converged to about 5%, except beside narrow peaks and in dips. Those at the Fermi level are averaged over about 0.1 eV, so beside a steep edge they take in its tail.", "The rest of the states lies in shells that aren't named, such as most elements' outer s, or in no orbital, as between the atoms. Most metals' empty p shells aren't projected on, so their neighbours' counts and shares take in part of that weight.", "The remaining notes are on the crystal's structure and ground state.", "r²SCAN can give a metal moments that are too large, or that the real one lacks, and can choose the wrong order."], "values": {"filled_shells": {"Ti 3d": {"electrons_per_atom": 2.8, "centre_eV": -2.38, "lower_mark_eV": -4.6, "upper_mark_eV": -0.5}, "Ni 3d": {"electrons_per_atom": 8.8, "centre_eV": -2.23, "lower_mark_eV": -4.2, "upper_mark_eV": -0.6}}, "states_at_the_fermi_level_per_eV_per_atom": 1.26, "mean_states_per_eV_per_atom_in_ranges_from_the_fermi_level": {"−1.5 to 0 eV": 2.01, "−0.3 to 0 eV": 1.42, "0 to 0.3 eV": 1.14, "0 to 1.5 eV": 0.88}, "shares_at_the_fermi_level_percent": {"Ni 3d": 88, "Ti 3d": 5, "the rest": 7}, "states_at_the_fermi_level_per_eV_per_atom_of_its_element": {"Ti 3d": 0.84, "Ni 3d": 1.19}}, "structure": {"cell": {"a": 7.969, "c": 4.593}, "sites": [["Ti", "2a", 0, 0, 0], ["Ni", "8f", 0.25, 0.25, 0.25], ["Ni", "8i", 0.3504, 0, 0], ["Ni", "8j", 0.2869, 0.5, 0]], "relaxed_in": "r²SCAN", "starting_structure": "a guess, made by putting other elements into a known structure and scaling its cell"}, "ground_state": {"method": "r²SCAN", "program": "our DFT code", "energy_above_hull_meV_per_atom": 163, "magnetic_order": "ferrimagnetic"}, "notes_on_the_results": {"notes": ["Within 1.5 eV of the Fermi level the density of states, per eV and atom and averaged over about 0.1 eV, is highest (2.63) at −1.05 eV. Within 1.5 eV of the Fermi level it is lowest (0.48) at +1.20 eV."]}, "run_times": {"this_property": ["Our DFT code, r²SCAN single point with density of states (13 atoms, 9×9×9 k-mesh, 17×17×17 k-mesh for the density of states, spin-polarised): 2.1 min on 16 vCPUs (AMD EPYC)."]}}